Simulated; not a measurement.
{"material": "amorphous Si₅₉Al₄₁ oxide", "family": "silicate, aluminate and oxynitride glasses", "design": {"Al": 41, "Mg": 0, "Sr": 0, "La": 0, "Y": 0, "Sc": 0, "Ta": 0, "Ti": 0, "nitrogen": 0}, "nominal_atomic_percent": {"Si": 21.11, "Al": 14.67, "O": 64.22}, "method": "One small cell of this glass, which a learned potential quenched from the melt. r²SCAN in the DFT code relaxed the atoms without spin, in a cell whose volume the potential had set, and HSE06 was run on the result. A gap lies between a cell's highest filled and lowest empty levels at Γ, so tail and defect states count. The formation energy is from the elements' crystals and O₂ and N₂ molecules, with no correction. The quench is many orders of magnitude faster than any real melt's, and the glass has no hydrogen or pores, so a deposited film may be denser or lighter. This composition may crystallise or unmix when it is really melted.", "check_against_measurements": "None of these values has been checked against measurements.", "atoms_in_the_cell": {"Al": 12, "O": 52, "Si": 17}, "shows_crystalline_order": false, "formation_energy_ev_per_atom": -2.967, "r2scan_gap_ev": 4.589, "hse06_gap_ev": 5.71, "relaxation": {"converged": true, "steps": 7, "energy_change_ev": -0.086, "largest_force_left_ev_per_angstrom": 0.007}, "structure_from_the_learned_potential": {"cubic_cell_side_angstrom": 10.389, "positions_angstrom": {"Al": [[8.196, 5.384, 6.51], [5.534, 5.359, 7.181], [8.863, 2.539, 0.873], [6.28, 0.287, 6.257], [1.125, 8.308, 6.212], [7.192, 7.311, 9.093], [2.662, 4.567, 2.406], [5.352, 10.172, 0.916], [2.611, 1.979, 8.389], [8.906, 10.222, 6.878], [2.083, 9.977, 0.267], [0.084, 1.377, 8.917]], "O": [[3.107, 1.489, 6.845], [6.179, 1.816, 5.526], [5.483, 7.874, 9.028], [9.072, 0.487, 3.833], [1.807, 4.475, 6.285], [1.804, 6.933, 5.44], [9.264, 5.97, 2.608], [3.863, 2.546, 9.387], [3.87, 9.378, 0.105], [3.472, 0.853, 4.293], [2.536, 2.647, 2.552], [2.419, 0.17, 1.889], [0.911, 2.748, 8.101], [2.863, 7.128, 9.662], [8.284, 3.023, 4.482], [7.295, 6.933, 0.41], [6.515, 2.71, 8.995], [6.452, 0.404, 10.171], [1.713, 0.914, 9.523], [8.389, 6.268, 5.061], [4.852, 1.287, 2.014], [1.424, 5.096, 8.806], [0.594, 6.243, 0.571], [2.827, 4.972, 0.759], [9.204, 4.208, 0.611], [9.422, 1.402, 6.261], [0.743, 7.905, 7.857], [4.751, 7.008, 1.065], [6.664, 4.369, 6.022], [7.586, 9.666, 5.596], [5.846, 3.385, 3.479], [8.698, 8.204, 8.871], [8.644, 8.308, 3.416], [6.131, 8.984, 1.863], [6.714, 6.617, 2.954], [0.411, 2.386, 4.139], [9.638, 4.672, 7.179], [4.761, 9.942, 6.225], [5.353, 3.599, 0.839], [0.673, 9.002, 10.306], [2.132, 9.647, 5.904], [5.055, 4.81, 8.754], [7.099, 6.211, 7.653], [0.804, 4.324, 2.348], [8.821, 1.699, 9.642], [9.9, 9.073, 5.701], [3.001, 5.122, 3.954], [4.157, 5.764, 6.236], [7.358, 0.471, 7.728], [10.009, 10.214, 8.25], [10.385, 1.935, 1.512], [7.41, 2.167, 1.705]], "Si": [[6.278, 7.386, 1.572], [1.96, 5.85, 10.11], [9.377, 1.838, 4.73], [0.783, 4.338, 7.53], [10.25, 8.674, 8.941], [3.354, 0.264, 5.847], [5.943, 2.683, 2.015], [8.81, 9.432, 4.506], [2.723, 5.616, 5.486], [10.062, 5.251, 1.449], [3.313, 1.145, 2.754], [6.697, 3.161, 4.88], [4.281, 7.765, 10.076], [7.243, 1.295, 9.14], [0.831, 2.677, 2.633], [5.155, 3.458, 9.584], [8.226, 6.732, 3.555]]}}, "structure_relaxed_by_dft": {"cubic_cell_side_angstrom": 10.389, "positions_angstrom": {"Al": [[8.201, 5.388, 6.507], [5.529, 5.37, 7.184], [8.858, 2.531, 0.867], [6.264, 0.257, 6.247], [1.145, 8.315, 6.206], [7.187, 7.306, 9.108], [2.647, 4.577, 2.407], [5.333, 10.165, 0.907], [2.632, 1.99, 8.414], [8.907, 10.221, 6.871], [2.068, 9.972, 0.277], [0.084, 1.377, 8.873]], "O": [[3.177, 1.524, 6.879], [6.2, 1.805, 5.547], [5.483, 7.88, 9.042], [9.068, 0.492, 3.842], [1.811, 4.479, 6.263], [1.832, 6.954, 5.415], [9.26, 5.981, 2.594], [3.877, 2.537, 9.439], [3.845, 9.372, 0.103], [3.477, 0.876, 4.306], [2.513, 2.649, 2.552], [2.417, 0.168, 1.906], [0.925, 2.747, 8.081], [2.858, 7.112, 9.659], [8.292, 3.023, 4.463], [7.299, 6.932, 0.422], [6.521, 2.728, 8.985], [6.407, 0.411, 10.145], [1.699, 0.923, 9.532], [8.399, 6.277, 5.055], [4.84, 1.292, 2.011], [1.453, 5.086, 8.782], [0.596, 6.217, 0.553], [2.828, 4.934, 0.748], [9.177, 4.204, 0.618], [9.417, 1.42, 6.272], [0.726, 7.888, 7.846], [4.75, 7.008, 1.066], [6.676, 4.364, 6.02], [7.605, 9.668, 5.604], [5.86, 3.363, 3.487], [8.689, 8.207, 8.865], [8.636, 8.313, 3.4], [6.13, 8.988, 1.846], [6.711, 6.627, 2.958], [0.414, 2.381, 4.153], [9.645, 4.682, 7.178], [4.744, 9.917, 6.214], [5.404, 3.625, 0.846], [0.665, 8.997, 10.298], [2.103, 9.708, 5.953], [5.044, 4.812, 8.76], [7.098, 6.208, 7.655], [0.789, 4.322, 2.352], [8.819, 1.688, 9.637], [9.901, 9.072, 5.689], [3.023, 5.118, 3.947], [4.155, 5.768, 6.243], [7.352, 0.459, 7.731], [10.024, 10.209, 8.228], [10.367, 1.931, 1.532], [7.412, 2.13, 1.706]], "Si": [[6.273, 7.387, 1.575], [1.967, 5.829, 10.104], [9.378, 1.836, 4.735], [0.792, 4.34, 7.504], [10.243, 8.664, 8.933], [3.354, 0.281, 5.874], [5.958, 2.677, 2.021], [8.818, 9.423, 4.499], [2.735, 5.629, 5.475], [10.044, 5.254, 1.437], [3.304, 1.155, 2.769], [6.711, 3.145, 4.896], [4.273, 7.755, 10.084], [7.226, 1.293, 9.131], [0.816, 2.686, 2.641], [5.164, 3.468, 9.596], [8.218, 6.737, 3.551]]}}, "run_times": ["a learned potential's quench at 7 K/ps in LAMMPS, 4 melts to a run, 4 runs (397 to 402 atoms): 3,123 to 3,152 s each on 4 vCPUs (AMD EPYC).", "a learned potential's quench of 6 small cells in LAMMPS (81 atoms): 163 s on 4 vCPUs (AMD EPYC).", "r²SCAN relaxation, 6 runs (81 atoms): 20 to 29 s each on 16 vCPUs (AMD EPYC, Intel Xeon).", "r²SCAN single point, 6 runs (81 atoms): 6 to 12 s each on 16 vCPUs (AMD EPYC, Intel Xeon).", "HSE06 single point, 6 runs (81 atoms): 12 to 30 s each on 16 vCPUs (AMD EPYC, Intel Xeon)."]}